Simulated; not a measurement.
{"property": "local vibrational modes of a defect", "host": "α-quartz SiO₂", "formula": "SiO2", "defect": "F on a site of O paired with a vacancy of Si", "symbol": "F_O–v_Si", "charge": "-3", "space_group_of_the_host": "P3_221", "series": ["Local modes of F on a site of O paired with another defect, in α-quartz SiO₂", "Local modes of F_O–v_Si in α-quartz SiO₂, by charge", "Local modes of F_O–v_Si(-3) across hosts"], "method": "Every value is calculated by DFT, and not measured, in the plane-wave PAW program VASP 6.6.1, and is in the meta-GGA r²SCAN unless it's under another method's name. The cell has 72 sites, on the lattice of r²SCAN in our DFT code, with one mean-value k-point, a cutoff of 500 eV and the PAW files F_GW_new, O_GW_new and Si. Its charge has a uniform background, and its forces no correction for that. Each run began with a rough one in PBEsol, from neutral atoms, whose mismatch in charge can set off a BRMIX warning there. The form and spin that it starts from were the lowest at this charge in HSE06, in a search of many sites, shapes and spins in our DFT code, on an earlier build, in which this charge is stable for some Fermi levels. That leaves out states whose carrier spreads into the host's bands. Such a search misses a lower form in about 4% of cases. r²SCAN relaxed that start, and moved the light atom (F#1) by ±0.02 Å along three axes. The other force constants began as the perfect supercell's in r²SCAN, with guessed springs for new bonds. Those that a local mode needs were then calculated, by further moves along it, until at least 95% of it lay along calculated moves. That analysis is by our own code. To compare methods, the screened hybrid HSE06 and the GGAs PBEsol and RPBE were each set to relax the defect in that cell, and to move it there along the highest of those modes, up to three (only the highest of a degenerate set), allowing for a small change in their shape. All keep that one lattice. Each method's own would change its values. There is no dispersion term, spin–orbit coupling, temperature or zero-point expansion of the lattice.", "lab_check": "For modes of heavier atoms, r²SCAN passed a check against 45 measured lines in semiconductors, with none in an oxide. It found no mode for one. Its harmonic values of the rest were 2.0% off on average and 9% at worst, and its changes between defects in one host were 8% off, with the right sign in 269 of the 270 that were over 3%. HSE06 was about 2% off, and PBEsol and RPBE 3 to 4% too low. Over both H and heavier atoms, 45 isotope shifts were 4.6% off. Most of the measured lines were read in abstracts, reviews and tables, and no mode in a gap of the host's bands was among them.", "known_error": "In 95 defects in oxides, nitrides and other crystals with wide gaps, a cell of about twice this size changed local modes by 0.5% on average and 2.6% at most, but for one that relaxed otherwise. A 2×2×2 k-mesh changed those of about 120 defects by 0.2% on average and 3% at most. Harder PAW files at 950 eV changed 115 defects' modes by 0.5% on average and 7% at most. Moving every atom changed three defects' by at most 0.2%. A mode near a band's edge can count as local in one cell and not in another, and one can be missed if it's weakly localised, above all in a gap, or if it lies mostly on a displaced neighbour. Under 1,000 cm⁻¹ HSE06's values, which come from its forces, are now and then rough. ", "definitions": "A local mode here lies outside the perfect crystal's phonon bands (over 1% above their top, or in a gap and 2.5% clear of them), and has at least 30% of its kinetic energy on the light atoms and their neighbours. The defect's other atoms may have modes of their own, which are given apart, and only where they were calculated and lie over 2% above the bands. The point group is that of the atoms within about 3 Å of the defect, to 0.05 Å. Modes that it makes degenerate are given as one, at their mean, since the cell's shape and its k-points can split them, and can lower the point group too. Wavenumbers are harmonic unless they're called anharmonic, and are for each element's commonest isotope. Whether a mode shows in infrared absorption or Raman scattering isn't calculated. A light atom's force constants and own wavenumbers are with every other atom held, along its three principal axes, and aren't lines of a spectrum. Its quartiles are those of the wavenumbers among which its kinetic energy along that axis is shared once all atoms move. Inside the host's bands these are rough, since they rest mostly on the perfect crystal's force constants, and are no sharp lines. A small v is a vacancy.", "notes": ["The partly guessed force constants suggest a further mode above the host's bands, on the defect's other atoms, and higher than the local modes. It wasn't calculated, and may be false."], "structure_in_r²SCAN": {"shape": "One Si lies between the sites, with 4 O at 1.60 to 1.63 Å. One O lies between the sites, with 2 Si at 1.60 to 1.62 Å. One O lies between the sites, with 2 Si at 1.58 to 1.85 Å. One F lies on a 2-fold site of O, with 1 Si at 1.57 Å. A 4-fold site of Si is empty, 1.73 Å from the Si, 2.48 Å from the O and 5.14 Å from the O. A 4-fold site of Si is empty, 2.72 Å from the Si, 2.45 Å from the O and 2.64 Å from the O. A 2-fold site of O is empty, 1.72 Å from the Si, 1.15 Å from the O and 3.73 Å from the O. A 2-fold site of O is empty, 2.63 Å from the Si, 1.53 Å from the O and 1.44 Å from the O.", "point_group": "C1", "atoms_Å": {"F#1": "0.000 0.000 0.000", "Si#2": "-0.877 0.498 -1.199", "O#3": "0.577 4.005 -2.349", "Si#4": "3.091 -1.287 1.915", "Si#5": "0.733 5.603 -2.466", "O#6": "2.082 5.991 -3.231"}, "largest_force_left_eV/Å": 0.005}, "electrons_in_r²SCAN": {"net_spin_μB": 0, "least_gap_within_one_spin_at_the_k_point_eV": 4.53, "energies_of_other_net_spins_above_it_unrelaxed_eV": {"2 μB": 5.18}}, "top_of_the_host's_phonon_bands_in_r²SCAN": "1226 cm⁻¹, from the force constants of a perfect cell of 144 sites. Those lack the long-range field of the longest longitudinal optical waves, which may lie higher, or in a gap. Without that field a gap among the optical bands can also close, and a mode in it then isn't listed.", "local_modes": [{"r²SCAN_wavenumber_cm⁻¹": 962, "degeneracy": 1, "lies": "in the gap between the host's phonon bands, from 861 to 1062 cm⁻¹", "motion": "It mainly stretches Si#2–F#1.", "shares_of_its_kinetic_energy": {"F#1": 0.49, "Si#2": 0.43}, "moves_for_a_longest_of_1": {"F#1": "0.57 -0.33 0.75", "Si#2": "-0.44 0.26 -0.57", "O#3": "0.00 -0.05 -0.02"}, "changes_of_bonds_with_those_moves": {"F#1–Si#2": 1.77}, "direction_of_F#1's_move": "41° from the c axis", "isotopes_in_r²SCAN": [{"change": "³⁰Si in place of ²⁸Si at Si#2", "wavenumber_cm⁻¹": 949, "shift_cm⁻¹": -13.9}], "by_method_cm⁻¹": {"r²SCAN": 962, "HSE06": 979, "PBEsol": 943, "RPBE": 928}, "methods'_range_as_%_of_their_mean": 5.3}], "light_atoms_in_r²SCAN": [{"atom": "F#1", "neighbours_Å": {"Si#2": 1.567}, "principal_axes": [{"axis": "-0.57 0.35 -0.74", "force_constant_eV/Å²": 38.6, "own_wavenumber_cm⁻¹": 743, "quartiles_cm⁻¹": [340, 960, 960]}, {"axis": "-0.30 0.76 0.58", "force_constant_eV/Å²": 4.01, "own_wavenumber_cm⁻¹": 240, "quartiles_cm⁻¹": [140, 190, 280]}, {"axis": "0.76 0.55 -0.33", "force_constant_eV/Å²": 3.23, "own_wavenumber_cm⁻¹": 215, "quartiles_cm⁻¹": [70, 160, 250]}]}], "bonds_by_method_Å": {"F#1–Si#2": {"r²SCAN": 1.567, "HSE06": 1.562, "PBEsol": 1.576, "RPBE": 1.584}}, "host_crystal": {"primitive_cell_Å": ["4.9192 0.0000 0.0000", "-2.4596 4.2602 0.0000", "0.0000 0.0000 5.4160"], "supercell_matrices": {"72 sites": [[-1, -2, -1], [1, 2, -1], [2, 0, -1]]}}, "run_times": ["r²SCAN relaxation, force constants and local modes, in VASP, in the small cell (71 atoms): 2,025 s on 16 vCPUs (Intel Xeon).", "HSE06 relaxation and displacements, in VASP, in the small cell (71 atoms): 4,698 s on 16 vCPUs (AMD EPYC).", "PBEsol relaxation and displacements, in VASP, in the small cell (71 atoms): 618 s on 16 vCPUs (AMD EPYC).", "RPBE relaxation and displacements, in VASP, in the small cell (71 atoms): 887 s on 16 vCPUs (AMD EPYC).", "r²SCAN single point at another spin, in VASP, in the small cell (71 atoms): 542 s on 16 vCPUs (AMD EPYC)."]}